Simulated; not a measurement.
{"formula": "Rb3K2CuAs2", "space_group": "R-3m", "property": "band gap", "method": {"name": "HSE06, without phonons or spin–orbit coupling, but for the values that name the coupling", "program": "dft", "known_error": "In our tests on 80 compounds of Cu or Ag, HSE06 missed the measured gap by 0.35 eV on average, and was usually too narrow."}, "notes": ["Coordinates of k are in the reciprocal axes of the conventional cell."], "values": {"band_gap_eV": 1.49, "gap_type": "indirect", "valence_top_at": "zone-boundary point k = (0, 0, 1.5)", "conduction_bottom_at": "Γ", "least_direct_gap_eV": 1.72, "least_direct_gap_at": "Γ", "band_gap_with_spin_orbit_eV": 1.43}, "structure": {"cell": {"a": 5.779, "c": 26.413}, "sites": [["Rb", "3a", 0, 0, 0], ["Rb", "6c", 0, 0, 0.1389], ["K", "6c", 0, 0, 0.2842], ["Cu", "3b", 0, 0, 0.5], ["As", "6c", 0, 0, 0.4125]], "relaxed_in": "r²SCAN+rVV10", "starting_structure": "a guess, made by putting other elements into another crystal's structure, and relaxing or resizing it with learned potentials"}, "ground_state": {"method": "r²SCAN+rVV10", "program": "dft", "energy_above_hull_meV_per_atom": 0, "band_gap_eV": 1.2, "magnetic_order": "none"}, "notes_on_the_results": {"notes": ["The gap with spin–orbit coupling is HSE06's, less the 0.06 eV that the coupling takes from the gap in r²SCAN on this structure."]}, "run_times": {"this_property": ["HSE06 single point with band energies (8 atoms, 64 k-points, bands at 3 k-points): 13 s on 16 vCPUs (AMD EPYC).", "r²SCAN single point, 2 runs (8 atoms): 4 s (196 k-points) and 7 s (32 k-points) on 4 vCPUs.", "r²SCAN single point with band energies, 2 runs (8 atoms, 32 k-points): 9 s (bands at 39 k-points) and 10 s (bands at 17 k-points) on 4 vCPUs (Intel Xeon).", "r²SCAN+SOC single point with band energies (8 atoms, 32 k-points, with a search for the band edges over many further k-points): 5 s on 16 vCPUs (Intel Xeon).", "Together these used 6.8 vCPU-minutes.", "Of these, the runs added for a study of the band edges with spin–orbit coupling (methods run: r²SCAN, r²SCAN+SOC) used 3.3 vCPU-minutes.", "A calculation may also rest on runs that weren't added for it."]}}